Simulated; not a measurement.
{"formula": "La4Rh7P6", "space_group": "Im-3m", "property": "orbital make-up of the electronic states", "method": {"name": "r²SCAN, with Löwdin's projections of the states", "program": "our DFT code", "known_error": "In our tests on 61 crystals, our DFT code and VASP agreed within 0.05 eV on a centre and 1 point on a share nine times in ten, but another choice of orbitals often changes a share by 10 to 60% of itself, and typically moves a centre by 0.1 eV, or by 0.3 for an early metal's d and 0.7 for a metal's p."}, "notes": ["Our DFT code projects the states on free atoms' orbitals, made orthogonal by Löwdin's method, and our own script averages over energy, so counts and shares are approximate.", "A shell's centre is the mean energy of the middle 80% of its filled states, over all its element's atoms, and its marks are the means around their 10% and 90% points. Its count includes its share of the bonds, so a formally empty shell has one too.", "Energies are from the Fermi level, and states are counted down to −12 eV, or −17 for La 5d and P 3p. A shell may have gaps between its marks, so its centre is a mean and needn't be a level. Weight in a distant band can pull a mark far out, and the centre too.", "Densities of states are of both spins, and are converged to about 5%, except beside narrow peaks and in dips. Those at the Fermi level are averaged over about 0.1 eV, so beside a steep edge they take in its tail.", "The rest of the states lies in shells that aren't named, such as most elements' outer s, or in no orbital, as between the atoms. Most metals' empty p shells aren't projected on, so their neighbours' counts and shares take in part of that weight.", "The d shell of La is wide enough to take in part of the neighbours' states, so its weight in the filled states and at the Fermi level can be too high.", "The f shell of La is empty in the free atom, so its count is mixed in from other states, and its weight in the filled states and at the Fermi level depends much on the projection."], "caution": "The crystal's structure or ground state is in some doubt; see the notes after the results.", "structure": {"cell": {"a": 8.453}, "sites": [["La", "8c", 0.25, 0.25, 0.25], ["Rh", "2a", 0, 0, 0], ["Rh", "12d", 0.25, 0, 0.5], ["P", "12e", 0.3372, 0, 0]], "relaxed_in": "r²SCAN", "starting_structure": "a guess, made by putting other elements into a known structure and scaling its cell"}, "values": {"filled_shells": {"La 5d": {"electrons_per_atom": 2.2, "centre_eV": -3.61, "lower_mark_eV": null, "upper_mark_eV": -0.8}, "La 4f": {"electrons_per_atom": 0.2, "centre_eV": -2.83, "lower_mark_eV": -5.1, "upper_mark_eV": -1.1}, "Rh 4d": {"electrons_per_atom": 8.2, "centre_eV": -3.05, "lower_mark_eV": -5.3, "upper_mark_eV": -1.3}, "P 3p": {"electrons_per_atom": 3.5, "centre_eV": -4.27, "lower_mark_eV": -6.4, "upper_mark_eV": -1.4}}, "states_at_the_fermi_level_per_eV_per_atom": 0.5, "mean_states_per_eV_per_atom_in_ranges_from_the_fermi_level": {"−1.5 to 0 eV": 0.4, "−0.3 to 0 eV": 0.36, "0 to 0.3 eV": 0.53, "0 to 1.5 eV": 0.52}, "shares_at_the_fermi_level_percent": {"Rh 4d": 54, "P 3p": 22, "La 5d": 16, "La 4f": 1, "the rest": 7}, "states_at_the_fermi_level_per_eV_per_atom_of_its_element": {"La 5d": 0.34, "La 4f": 0.031, "Rh 4d": 0.65, "P 3p": 0.31}}, "ground_state": {"method": "r²SCAN", "program": "our DFT code", "energy_above_hull_meV_per_atom": 208, "magnetic_order": "ferromagnetic", "kind_of_order_is_decided_in_this_method": false}, "notes_on_the_results": {"notes": ["Part of La 5d lies far down, among the s bands, which pull its lower mark down to −8.8 eV, so that isn't given as a value.", "Within 1.5 eV of the Fermi level the density of states, per eV and atom and averaged over about 0.1 eV, is highest (0.67) at +0.70 eV. It stays above half of that from −0.18 to +1.38 eV. Within 1.5 eV of the Fermi level it is lowest (0.26) at −1.30 eV.", "The remaining notes are on the crystal's structure and ground state.", "The magnetic order is undecided, since the lowest states are too close to rank with confidence. DFT often gives a metal weak moments that the real one lacks, so this one's may not be real."]}, "run_times": {"this_property": ["Our DFT code, r²SCAN single point with density of states (17 atoms, 6×6×6 k-mesh, 11×11×11 k-mesh for the density of states, spin-polarised): 30 s on 16 vCPUs (AMD EPYC)."]}}